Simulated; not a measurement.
{"material": "amorphous As₂₃Ge₁₄Te₅₁Se₁₂", "family": "chalcogenide glasses", "design": {"Ge": 14, "As": 23, "Sb": 0, "Si": 0, "Ga": 0, "chalcogens": {"Te": 81, "Se": 19}}, "nominal_atomic_percent": {"As": 23, "Ge": 14, "Te": 51.03, "Se": 11.97}, "method": "One small cell of this glass, which a learned potential quenched from the melt. r²SCAN-D3 in the DFT code relaxed the atoms without spin, in a cell whose volume the potential had set, and HSE06 was run on the result. A gap lies between a cell's highest filled and lowest empty levels at Γ. The gap without tail states leaves about four orbitals per hundred atoms out of each band. The formation energy is from the elements' crystals, with no correction. The quench is many orders of magnitude faster than any real melt's, and the glass has no hydrogen or pores, so a deposited film may be denser or lighter. This composition may crystallise or unmix when it is really melted. In tests r²SCAN-D3 lowered the potential's resting cells by 20 to 75 meV/atom, so the potential's structures are approximate.", "check_against_measurements": "None of these values has been checked against measurements.", "atoms_in_the_cell": {"As": 18, "Ge": 11, "Se": 10, "Te": 40}, "shows_crystalline_order": false, "formation_energy_ev_per_atom": 0.053, "r2scan_gap_ev": 0.648, "r2scan_gap_without_tail_states_ev": 1.003, "hse06_gap_ev": 0.952, "hse06_gap_without_tail_states_ev": 1.349, "relaxation": {"converged": true, "steps": 19, "energy_change_ev": -2.664, "largest_force_left_ev_per_angstrom": 0.023}, "structure_from_the_learned_potential": {"cubic_cell_side_angstrom": 13.807, "positions_angstrom": {"As": [[12.957, 0.817, 0.416], [2.029, 1.145, 12.46], [8.605, 13.605, 2.017], [10.091, 5.235, 3.766], [2.437, 7.92, 10.64], [9.529, 8.678, 7.33], [0.841, 2.844, 11.046], [2.149, 10.617, 2.232], [4.736, 9.103, 13.206], [8.788, 6.966, 10.913], [2.147, 12.063, 0.146], [5.961, 12.08, 8.23], [7.391, 13.338, 13.659], [5.45, 6.081, 0.205], [1.589, 4.949, 7.855], [10.875, 8.267, 10.702], [13.329, 5.133, 9.243], [1.154, 2.277, 0.711]], "Ge": [[7.505, 4.375, 5.942], [5.932, 7.88, 5.995], [0.078, 1.372, 9.162], [11.978, 4.062, 2.688], [8.985, 5.851, 1.586], [10.759, 6.149, 13.663], [13.631, 7.908, 6.777], [8.332, 6.845, 8.511], [3.437, 5.839, 11.466], [5.856, 13.68, 5.022], [2.867, 13.304, 7.798]], "Se": [[3.086, 5.446, 13.789], [12.018, 6.381, 7.625], [5.808, 5.948, 11.621], [4.683, 0.083, 9.198], [8.964, 4.676, 7.793], [1.546, 1.399, 7.281], [6.93, 6.262, 4.582], [12.914, 10.149, 7.018], [8.921, 3.214, 4.381], [10.903, 8.519, 13.108]], "Te": [[10.602, 0.412, 11.375], [11.844, 10.389, 4.671], [3.638, 8.512, 4.984], [3.055, 3.784, 9.789], [2.274, 7.553, 7.91], [4.203, 11.521, 12.37], [10.181, 4.843, 11.465], [7.077, 11.169, 10.471], [0.134, 6.866, 11.186], [7.801, 8.164, 2.012], [9.678, 10.394, 9.451], [6.775, 12.068, 3.16], [5.245, 3.303, 6.635], [8.153, 1.509, 12.113], [11.855, 0.755, 5.708], [3.639, 12.349, 5.505], [4.368, 9.214, 2.103], [5.761, 7.067, 8.443], [7.364, 9.468, 13.388], [10.049, 12.417, 5.684], [0.341, 10.617, 12.716], [7.572, 0.08, 7.08], [10.863, 2.106, 1.366], [10.474, 11.757, 1.632], [4.496, 2.058, 12.43], [10.272, 11.752, 12.644], [13.091, 5.415, 0.776], [5.286, 0.754, 0.943], [13.51, 13.198, 2.577], [13.447, 12.787, 10.128], [13.708, 7.538, 4.185], [2.15, 0.78, 2.637], [11.564, 2.049, 8.139], [7.116, 4.136, 0.941], [1.702, 11.314, 9.008], [1.663, 5.389, 4.063], [7.614, 9.881, 5.999], [0.514, 8.903, 1.098], [13.633, 3.37, 4.59], [5.112, 2.214, 4.115]]}}, "structure_relaxed_by_dft": {"cubic_cell_side_angstrom": 13.807, "positions_angstrom": {"As": [[12.663, 0.726, 0.278], [1.78, 0.906, 12.32], [8.407, 0.202, 1.905], [9.966, 5.185, 3.766], [1.822, 7.831, 11.076], [9.671, 8.934, 7.099], [0.48, 2.623, 10.988], [2.34, 10.792, 2.044], [4.783, 8.883, 13.449], [9.505, 7.345, 10.808], [2.508, 12.143, 13.711], [6.102, 11.914, 8.117], [7.303, 13.27, 13.555], [5.319, 6.058, 0.224], [1.695, 5.042, 7.869], [11.744, 8.448, 10.97], [13.244, 5.134, 8.772], [0.895, 2.191, 0.464]], "Ge": [[7.61, 4.536, 6.093], [6.014, 7.936, 6.197], [13.723, 1.071, 9.118], [11.733, 3.905, 2.658], [8.783, 5.857, 1.681], [10.654, 6.106, 0.01], [0.295, 8.218, 6.629], [8.731, 7.092, 8.485], [3.106, 5.832, 11.703], [5.765, 0.071, 5.189], [2.89, 12.89, 7.878]], "Se": [[2.985, 5.297, 0.229], [12.276, 6.918, 7.522], [5.497, 5.782, 11.629], [4.629, 13.462, 9.365], [9.314, 4.919, 7.703], [1.593, 1.034, 7.419], [6.947, 6.317, 4.705], [13.575, 10.52, 6.742], [8.733, 3.226, 4.432], [11.232, 8.452, 13.328]], "Te": [[10.484, 0.192, 11.18], [12.029, 10.063, 4.439], [3.634, 8.211, 5.322], [2.653, 3.759, 9.955], [2.52, 7.904, 8.164], [4.338, 11.097, 12.12], [10.167, 4.927, 11.503], [7.5, 11.167, 10.239], [13.496, 6.343, 11.226], [8.09, 8.345, 2.117], [9.933, 10.796, 8.977], [6.546, 12.504, 3.095], [5.462, 3.487, 7.107], [7.884, 1.392, 11.912], [12.016, 0.6, 5.381], [3.83, 12.151, 5.56], [4.571, 9.496, 2.168], [6.138, 7.28, 8.698], [7.439, 9.026, 13.354], [10.328, 12.115, 5.173], [0.158, 11.12, 12.974], [7.596, 0.011, 7.059], [10.668, 2.335, 0.842], [10.271, 12.096, 1.81], [4.256, 1.865, 12.323], [10.061, 11.779, 12.757], [12.958, 5.594, 1.136], [5.07, 0.505, 0.887], [13.126, 13.335, 2.597], [13.222, 12.635, 10.245], [0.445, 7.605, 4.027], [1.794, 0.958, 2.593], [11.54, 1.835, 7.946], [6.938, 4.127, 1.056], [1.676, 10.8, 8.932], [1.531, 5.057, 4.151], [7.632, 9.939, 5.81], [0.73, 9.026, 0.982], [13.163, 3.508, 4.831], [4.813, 2.458, 4.685]]}}, "run_times": ["a learned potential's quench at 0.5 K/ps in LAMMPS, 4 melts to a run, 4 runs (400 atoms): 4,357 to 7,853 s each on 4 vCPUs (AMD EPYC, Intel Xeon).", "a learned potential's quench of 6 small cells in LAMMPS (78 atoms): 169 s on 4 vCPUs (Intel Xeon).", "r²SCAN-D3 relaxation, 6 runs (78 to 80 atoms): 135 to 818 s each on 16 vCPUs (AMD EPYC, Intel Xeon).", "r²SCAN-D3 single point, 6 runs (78 to 80 atoms): 13 to 39 s each on 16 vCPUs (AMD EPYC, Intel Xeon).", "HSE06 single point, 6 runs (78 to 80 atoms): 33 to 87 s each on 16 vCPUs (AMD EPYC, Intel Xeon)."]}